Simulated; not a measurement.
{"title": "Ordered monolayers of R–COOH (R = octadecyl) on bare Al(111)", "method": "Plane-wave PAW DFT in VASP 6.6.1, at 0 K with no vibrations. rev-vdW-DF2 relaxed the structures, and r²SCAN+rVV10, optB88-vdW and BEEF-vdW are single points on those. The three vdW-DFs use VASP's recommended PAW datasets at 500 eV, and r²SCAN+rVV10 harder ones at 600 eV. The single points have real-space projectors, a dipole correction and on a metal a finer mesh of k-points than the relaxations. Smearing is Gaussian, of 0.15 eV on a metal and otherwise 0.03, and energies are extrapolated to none. At each density, rigid molecules with extended chains were packed from random starts, the learned potential PET-MAD-S with D3 relaxed and varied the best of those, and DFT relaxed the lowest few. The free molecule is the lowest of up to four conformers, with its chain extended.", "known_errors": "This kind of calculation missed our marks against measured monolayers, each of which was compared at its measured density, or else at the one with the lowest energy per molecule. For 33 layers the change of work function was off by 0.5 to 0.6 eV (69 to 87%, by the functional), mostly too negative, which is about as poor as guessing one value. Only 8 of those were measured from a clean face, and there rev-vdW-DF2 was off by 0.4 eV (56%). The tilts of 22 were off by 23° (109%), mostly too large. The thicknesses of 13 were off by 18%, and the densities of 18 by 19%, both mostly too small. The energies are unchecked. A second, harder search of 55 random layers found a packing over 0.1 eV lower for 3 of them, by up to 0.3 eV (16%). It moved their changes of work function, which depend strongly on the packing, by about 0.14 eV (12%) on average, and by up to 1.6 eV. Finer k-points moved 16 layers' energies by at most 0.02 eV (0.3% on average). The layer is a perfect crystal with at most three molecules in its cell, on a flat face. So small a cell can space the heads unevenly, which overstates a layer's crowding. A real layer has disordered chains, domains and pinholes, and may rebuild the face, as thiolates do on Cu, Ag and Au by binding adatoms. The search started from the stated form of the head, with acidic protons free to move, so another form may be lower. No barrier to forming the layer, or to its falling apart, was calculated. The energies leave out the entropy that a gas loses on binding, and any solvent, so they don't by themselves say which density forms. ", "face": {"name": "bare Al(111)", "made": "The slab was cut from the bulk crystal, with 4 atomic layers. The lowest 2 are held at the bulk's places. It keeps the lattice constants of r²SCAN+rVV10, and was relaxed again in each layer's own cell.", "known_error": "This slab is thin: in single points with six more planes, three layers bound 0.05 to 0.14 eV (3 to 4%) more weakly, and their changes of work function were up to 0.1 eV (8%) more negative."}, "molecule": {"formula": "C₁₉H₃₈O₂", "smiles": "OC(=O)CCCCCCCCCCCCCCCCCC", "R": "octadecyl"}, "equation": "R–COOH → RCOO* + ½ H₂", "notation": "* marks what is on the face, and a negative energy is downhill from the clean face and the gas. A tilt is from the face's normal, and the thickness runs from the clean face's highest atom to each molecule's highest, both other than H, and is averaged over the cell's molecules. The change of work function is that of the vacuum level over the face, against that under the slab.", "layers": [{"molecules_per_nm²": 4.84, "area_per_molecule_Å²": 20.7, "molecules_in_the_cell": 1, "k_points": "10×10", "energy_of_the_equation_per_molecule_eV": {"rev-vdW-DF2": -3.16, "r²SCAN+rVV10": -3.21, "optB88-vdW": -3.94, "BEEF-vdW": -2.61}, "energy_per_area_in_rev-vdW-DF2_eV_per_nm²": -15.3, "change_of_work_function_eV": {"rev-vdW-DF2": -1.9, "r²SCAN+rVV10": -2.07, "optB88-vdW": -1.84, "BEEF-vdW": -1.83}, "work_function_of_the_clean_slab_eV": {"rev-vdW-DF2": 4.32, "r²SCAN+rVV10": 4.21, "optB88-vdW": 4.26, "BEEF-vdW": 4.32}, "tilt_of_each_tail_degrees": [35], "thickness_Å": 21.5, "gauche_bonds_within_the_cell's_tails": 0, "each_molecule's_bonds_to_the_face_Å": ["O–Al 1.92, O–Al 1.94"], "packings_relaxed_with_the_potential": 66, "DFT's_other_packings_above_it_eV_per_molecule": [0.0, 0.01]}, {"molecules_per_nm²": 4.15, "area_per_molecule_Å²": 24.1, "molecules_in_the_cell": 2, "k_points": "4×9", "energy_of_the_equation_per_molecule_eV": {"rev-vdW-DF2": -3.26, "r²SCAN+rVV10": -3.26, "optB88-vdW": -4.03, "BEEF-vdW": -2.84}, "energy_per_area_in_rev-vdW-DF2_eV_per_nm²": -13.5, "change_of_work_function_eV": {"rev-vdW-DF2": -1.58, "r²SCAN+rVV10": -1.73, "optB88-vdW": -1.53, "BEEF-vdW": -1.5}, "work_function_of_the_clean_slab_eV": {"rev-vdW-DF2": 4.25, "r²SCAN+rVV10": 4.15, "optB88-vdW": 4.21, "BEEF-vdW": 4.27}, "tilt_of_each_tail_degrees": [44, 44], "thickness_Å": 19.3, "gauche_bonds_within_the_cell's_tails": 0, "each_molecule's_bonds_to_the_face_Å": ["O–Al 1.91, O–Al 1.93", "O–Al 1.93, O–Al 1.95"], "packings_relaxed_with_the_potential": 80, "DFT's_other_packings_above_it_eV_per_molecule": [0.01, 0.12]}, {"molecules_per_nm²": 3.63, "area_per_molecule_Å²": 27.6, "molecules_in_the_cell": 1, "k_points": "8×8", "energy_of_the_equation_per_molecule_eV": {"rev-vdW-DF2": -3.19, "r²SCAN+rVV10": -3.17, "optB88-vdW": -3.92, "BEEF-vdW": -2.9}, "energy_per_area_in_rev-vdW-DF2_eV_per_nm²": -11.6, "change_of_work_function_eV": {"rev-vdW-DF2": -1.68, "r²SCAN+rVV10": -1.79, "optB88-vdW": -1.64, "BEEF-vdW": -1.6}, "work_function_of_the_clean_slab_eV": {"rev-vdW-DF2": 4.28, "r²SCAN+rVV10": 4.17, "optB88-vdW": 4.22, "BEEF-vdW": 4.29}, "tilt_of_each_tail_degrees": [49], "thickness_Å": 18.0, "gauche_bonds_within_the_cell's_tails": 0, "each_molecule's_bonds_to_the_face_Å": ["O–Al 1.91, O–Al 1.93"], "packings_relaxed_with_the_potential": 80, "DFT's_other_packings_above_it_eV_per_molecule": [0.01, 0.05]}], "between_the_densities": {"molecules_per_nm²_with_the_lowest_energy_per_molecule": {"rev-vdW-DF2": 4.15, "r²SCAN+rVV10": 4.15, "optB88-vdW": 4.15, "BEEF-vdW": 3.63}, "one_density_is_within_0.05_eV_of_the_lowest_in_every_method": false, "energy_of_each_added_molecule_eV": {"from 3.63 to 4.15 per nm²": {"rev-vdW-DF2": -3.8, "r²SCAN+rVV10": -3.9, "optB88-vdW": -4.8, "BEEF-vdW": -2.4}, "from 4.15 to 4.84 per nm²": {"rev-vdW-DF2": -2.5, "r²SCAN+rVV10": -2.9, "optB88-vdW": -3.4, "BEEF-vdW": -1.2}}, "note": "An added molecule's energy is a small difference between two layers, which magnifies their errors several times."}, "structure_of_one_layer": {"molecules_per_nm²": 4.84, "cell_Å": [[-4.23, -2.442, 0.0], [0.0, -4.885, 0.0], [0.0, 0.0, 54.0]], "atoms_Å": ["Al -2.82 -3.26 1.00 held", "Al -1.41 -4.07 3.30 held", "Al -0.00 -0.03 5.69", "Al -2.81 -3.28 8.19", "Al -1.41 -0.81 1.00 held", "Al 0.00 -1.63 3.30 held", "Al -2.79 -4.86 5.69", "Al -1.38 -0.81 8.25", "Al 0.00 -3.26 1.00 held", "Al -2.82 -1.63 3.30 held", "Al -1.45 -2.41 5.76", "Al 0.03 -3.27 7.90", "O -2.64 -3.05 10.08", "C -2.06 -2.11 10.72", "O -1.51 -1.10 10.17", "C -2.07 -2.22 12.22", "C -3.41 -1.77 12.82", "C -3.55 -2.24 14.27", "C -4.85 -1.83 14.95", "C -5.00 -2.40 16.36", "C -6.30 -2.02 17.05", "C -6.46 -2.64 18.44", "C -7.76 -2.27 19.13", "C -7.93 -2.91 20.51", "C -9.23 -2.54 21.21", "C -9.40 -3.19 22.58", "C -10.70 -2.82 23.29", "C -10.85 -3.47 24.66", "C -12.15 -3.10 25.37", "C -12.28 -3.75 26.75", "C -13.57 -3.38 27.48", "C -13.69 -4.03 28.86", "C -14.96 -3.64 29.61", "H -1.23 -1.63 12.64", "H -1.91 -3.28 12.46", "H -4.23 -2.19 12.21", "H -3.50 -0.67 12.75", "H -2.69 -1.86 14.87", "H -3.46 -3.34 14.30", "H -4.92 -0.72 14.99", "H -5.71 -2.16 14.33", "H -4.14 -2.08 16.98", "H -4.93 -3.51 16.31", "H -7.16 -2.32 16.42", "H -6.36 -0.92 17.13", "H -6.39 -3.74 18.36", "H -5.60 -2.34 19.08", "H -7.83 -1.16 19.23", "H -8.62 -2.56 18.49", "H -7.87 -4.01 20.41", "H -7.07 -2.62 21.16", "H -10.09 -2.82 20.56", "H -9.29 -1.44 21.31", "H -9.34 -4.29 22.48", "H -8.54 -2.90 23.22", "H -11.56 -3.10 22.65", "H -10.76 -1.72 23.39", "H -10.79 -4.57 24.55", "H -9.99 -3.19 25.29", "H -13.01 -3.39 24.74", "H -12.21 -2.00 25.48", "H -12.23 -4.85 26.65", "H -11.41 -3.47 27.38", "H -13.63 -2.28 27.59", "H -14.44 -3.67 26.87", "H -13.65 -5.13 28.75", "H -12.81 -3.75 29.47", "H -15.03 -4.13 30.59", "H -15.86 -3.92 29.03", "H -15.01 -2.55 29.78"]}, "run_times": ["rev-vdW-DF2 relaxation of a molecule in VASP, with the learned potential PET-MAD-S choosing the steps, 2 runs (59 atoms): 527 to 528 s each on 32 vCPUs (AMD EPYC).", "single points of a molecule in VASP, in rev-vdW-DF2, optB88-vdW, BEEF-vdW (59 atoms): 360 s on 32 vCPUs (Intel Xeon).", "single points of a molecule in VASP, in r²SCAN+rVV10 (59 atoms): 431 s on 32 vCPUs (AMD EPYC).", "rev-vdW-DF2 relaxation of a molecule in VASP, with the learned potential PET-MAD-S choosing the steps (2 atoms): 160 s on 8 vCPUs (AMD EPYC).", "single points of a molecule in VASP, in rev-vdW-DF2, optB88-vdW, BEEF-vdW (2 atoms): 206 s on 8 vCPUs (AMD EPYC).", "single points of a molecule in VASP, in r²SCAN+rVV10 (2 atoms): 183 s on 8 vCPUs (AMD EPYC).", "search over packings with the learned potential PET-MAD-S and D3, 2 runs (70 to 74 atoms): 287 to 436 s each on 16 vCPUs (AMD EPYC, Intel Xeon).", "rev-vdW-DF2 relaxation in VASP, with the learned potential PET-MAD-S choosing the steps, 9 runs (70 to 144 atoms): 884 to 6,542 s each on 32 vCPUs (AMD EPYC, Intel Xeon).", "rev-vdW-DF2 relaxation in VASP, with the learned potential PET-MAD-S choosing the steps, 8 runs (12 to 28 atoms): 453 to 1,100 s each on 16 vCPUs (AMD EPYC, Intel Xeon).", "single points in VASP, in rev-vdW-DF2, optB88-vdW, BEEF-vdW, 5 runs (70 to 144 atoms): 1,304 to 3,114 s each on 32 vCPUs (AMD EPYC, Intel Xeon).", "single points in VASP, in r²SCAN+rVV10, 6 runs (12 to 144 atoms): 1,015 to 6,291 s each on 32 vCPUs (AMD EPYC, Intel Xeon).", "single points in VASP, in rev-vdW-DF2, with spin, 3 runs (70 to 144 atoms): 631 to 1,125 s each on 32 vCPUs (AMD EPYC, Intel Xeon).", "single points in VASP, in rev-vdW-DF2, optB88-vdW, BEEF-vdW, 5 runs (12 to 28 atoms): 571 to 1,433 s each on 16 vCPUs (AMD EPYC, Intel Xeon).", "search over packings with the learned potential PET-MAD-S and D3 (144 atoms): 783 s on 32 vCPUs (AMD EPYC)."]}